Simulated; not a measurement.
{"title": "Ordered monolayers of R–OH (R = 1H,1H,2H,2H-perfluorodecyl) on bare rutile GeO₂(110)", "method": "Plane-wave PAW DFT in VASP 6.6.1, at 0 K with no vibrations. rev-vdW-DF2 relaxed the structures, and r²SCAN+rVV10, optB88-vdW and BEEF-vdW are single points on those. The three vdW-DFs use VASP's recommended PAW datasets at 500 eV, and r²SCAN+rVV10 harder ones at 600 eV. The single points have real-space projectors, a dipole correction and on a metal a finer mesh of k-points than the relaxations. Smearing is Gaussian, of 0.15 eV on a metal and otherwise 0.03, and energies are extrapolated to none. At each density, rigid molecules with extended chains were packed from random starts, the learned potential PET-MAD-S with D3 relaxed and varied the best of those, and DFT relaxed the lowest few. The free molecule is the lowest of up to four conformers, with its chain extended. A second search on the potential began from the lowest arrangements of the heads and their protons that it had found with ethyl tails.", "known_errors": "This kind of calculation missed our marks against measured monolayers, each of which was compared at its measured density, or else at the one with the lowest energy per molecule. For 33 layers the change of work function was off by 0.5 to 0.6 eV (69 to 87%, by the functional), mostly too negative, which is about as poor as guessing one value. Only 8 of those were measured from a clean face, and there rev-vdW-DF2 was off by 0.4 eV (56%). The tilts of 22 were off by 23° (109%), mostly too large. The thicknesses of 13 were off by 18%, and the densities of 18 by 19%, both mostly too small. The energies are unchecked. A second, harder search of 55 random layers found a packing over 0.1 eV lower for 3 of them, by up to 0.3 eV (16%). It moved their changes of work function, which depend strongly on the packing, by about 0.14 eV (12%) on average, and by up to 1.6 eV. Finer k-points moved 16 layers' energies by at most 0.02 eV (0.3% on average). The layer is a perfect crystal with at most three molecules in its cell, on a flat face. So small a cell can space the heads unevenly, which overstates a layer's crowding. A real layer has disordered chains, domains and pinholes, and may rebuild the face, as thiolates do on Cu, Ag and Au by binding adatoms. The search started from the stated form of the head, with acidic protons free to move, so another form may be lower. No barrier to forming the layer, or to its falling apart, was calculated. The energies leave out the entropy that a gas loses on binding, and any solvent, so they don't by themselves say which density forms. ", "face": {"name": "bare rutile GeO₂(110)", "made": "The slab was cut from the bulk crystal, with 4 trilayers, of which the lowest 2 are held. Its back is bare and relaxed. It keeps the lattice constants of r²SCAN+rVV10, and was relaxed again in each layer's own cell.", "caveat": "Binding on this face changes with the number of layers. On the bare slab, split water is bound about 0.1 eV (7%) more weakly than with five or six."}, "molecule": {"formula": "C₁₀H₅F₁₇O", "smiles": "OCCC(F)(F)C(F)(F)C(F)(F)C(F)(F)C(F)(F)C(F)(F)C(F)(F)C(F)(F)F", "R": "1H,1H,2H,2H-perfluorodecyl"}, "equation": "R–OH → RO* + H*", "notation": "* marks what is on the face, and a negative energy is downhill from the clean face and the gas. The H* is on one of the face's anions. A tilt is from the face's normal, and the thickness runs from the clean face's highest atom to each molecule's highest, both other than H, and is averaged over the cell's molecules. The change of work function is that of the vacuum level over the face, against that under the slab. It leaves out band bending.", "layers": [{"molecules_per_nm²": 3.74, "area_per_molecule_Å²": 26.8, "molecules_in_the_cell": 2, "k_points": "2×3", "energy_of_the_equation_per_molecule_eV": {"rev-vdW-DF2": -2.07, "r²SCAN+rVV10": -2.42, "optB88-vdW": -2.64, "BEEF-vdW": -1.87}, "energy_per_area_in_rev-vdW-DF2_eV_per_nm²": -7.7, "change_of_work_function_eV": {"rev-vdW-DF2": -0.79, "r²SCAN+rVV10": -0.81, "optB88-vdW": -0.78, "BEEF-vdW": -0.73}, "tilt_of_each_tail_degrees": [19, 19], "thickness_Å": 13.1, "gauche_bonds_within_the_cell's_tails": 2, "each_molecule's_bonds_to_the_face_Å": ["O–Ge 1.96", "O–Ge 2.00"], "packings_relaxed_with_the_potential": 469, "DFT's_other_packings_above_it_eV_per_molecule": [0.03, 0.11], "notes_on_the_results": {"doubts": ["Protons moved as it relaxed. In each cell the molecules have given 1 to the face, where by the equation they give 2. The values are of the relaxed structure."]}}, {"molecules_per_nm²": 2.8, "area_per_molecule_Å²": 35.7, "molecules_in_the_cell": 1, "k_points": "3×3", "energy_of_the_equation_per_molecule_eV": {"rev-vdW-DF2": -2.11, "r²SCAN+rVV10": -2.46, "optB88-vdW": -2.64, "BEEF-vdW": -1.92}, "energy_per_area_in_rev-vdW-DF2_eV_per_nm²": -5.9, "change_of_work_function_eV": {"rev-vdW-DF2": -0.1, "r²SCAN+rVV10": -0.11, "optB88-vdW": -0.09, "BEEF-vdW": -0.04}, "tilt_of_each_tail_degrees": [47], "thickness_Å": 10.6, "gauche_bonds_within_the_cell's_tails": 0, "each_molecule's_bonds_to_the_face_Å": ["O–Ge 1.87"], "packings_relaxed_with_the_potential": 232, "DFT's_other_packings_above_it_eV_per_molecule": [0.06, 0.11]}, {"molecules_per_nm²": 2.24, "area_per_molecule_Å²": 44.6, "molecules_in_the_cell": 2, "k_points": "2×3", "energy_of_the_equation_per_molecule_eV": {"rev-vdW-DF2": -2.12, "r²SCAN+rVV10": -2.45, "optB88-vdW": -2.56, "BEEF-vdW": -1.82}, "energy_per_area_in_rev-vdW-DF2_eV_per_nm²": -4.7, "change_of_work_function_eV": {"rev-vdW-DF2": -0.68, "r²SCAN+rVV10": -0.7, "optB88-vdW": -0.68, "BEEF-vdW": -0.62}, "tilt_of_each_tail_degrees": [49, 49], "thickness_Å": 10.0, "gauche_bonds_within_the_cell's_tails": 1, "each_molecule's_bonds_to_the_face_Å": ["O–Ge 1.87", "O–Ge 1.85"], "packings_relaxed_with_the_potential": 474, "DFT's_other_packings_above_it_eV_per_molecule": [0.06, 0.07]}], "between_the_densities": {"molecules_per_nm²_with_the_lowest_energy_per_molecule": {"rev-vdW-DF2": 2.24, "r²SCAN+rVV10": 2.8, "optB88-vdW": 2.8, "BEEF-vdW": 2.8}, "one_density_is_within_0.05_eV_of_the_lowest_in_every_method": true, "energy_of_each_added_molecule_eV": {"from 2.24 to 2.80 per nm²": {"rev-vdW-DF2": -2.1, "r²SCAN+rVV10": -2.5, "optB88-vdW": -3.0, "BEEF-vdW": -2.3}, "from 2.80 to 3.74 per nm²": {"rev-vdW-DF2": -2.0, "r²SCAN+rVV10": -2.3, "optB88-vdW": -2.6, "BEEF-vdW": -1.7}}, "note": "An added molecule's energy is a small difference between two layers, which magnifies their errors several times."}, "structure_of_one_layer": {"molecules_per_nm²": 3.74, "cell_Å": [[6.976, 5.041, 0.0], [-3.643, 5.041, 0.0], [0.0, 0.0, 48.0]], "atoms_Å": ["O 5.15 7.56 1.00 held", "Ge 6.97 5.04 2.46 held", "Ge -0.66 3.36 2.07 held", "O 0.48 1.78 2.16 held", "O -1.81 4.94 2.16 held", "O 5.15 7.56 3.44 held", "O 6.97 5.04 4.26 held", "Ge 5.15 7.56 5.28 held", "Ge 1.16 0.84 5.51 held", "O -1.38 4.35 5.39 held", "O 0.05 2.37 5.39 held", "O 6.97 5.04 6.68 held", "O 5.16 7.59 7.30", "Ge 6.96 5.05 8.67", "Ge -0.67 3.36 8.56", "O 0.44 1.82 8.58", "O -1.79 4.91 8.62", "O 5.13 7.54 9.79", "O 6.92 5.08 10.58", "Ge 5.12 7.61 11.76", "Ge 1.19 0.91 11.78", "O -1.38 4.38 11.64", "O 0.01 2.40 11.78", "O 7.01 5.00 13.04", "O 0.50 4.20 1.00 held", "Ge 2.32 1.68 2.46 held", "Ge 1.67 5.04 2.07 held", "O 2.81 3.46 2.16 held", "O 0.52 6.62 2.16 held", "O 0.50 4.20 3.44 held", "O 2.32 1.68 4.26 held", "Ge 0.50 4.20 5.28 held", "Ge 3.49 2.52 5.51 held", "O 0.95 6.03 5.39 held", "O 2.38 4.05 5.39 held", "O 2.32 1.68 6.68 held", "O 0.47 4.20 7.30", "Ge 2.32 1.69 8.65", "Ge 1.64 5.03 8.45", "O 2.77 3.51 8.52", "O 0.55 6.59 8.58", "O 0.53 4.21 9.78", "O 2.32 1.76 10.52", "Ge 0.49 4.23 11.70", "Ge 3.48 2.55 11.92", "O 0.99 6.05 11.78", "O 2.36 4.14 11.86", "O 2.29 1.69 13.00", "O 2.83 5.88 1.00 held", "Ge 4.65 3.36 2.46 held", "Ge 3.99 6.72 2.07 held", "O 5.13 5.14 2.16 held", "O 2.85 8.31 2.16 held", "O 2.83 5.88 3.44 held", "O 4.65 3.36 4.26 held", "Ge 2.83 5.88 5.28 held", "Ge 5.81 4.20 5.51 held", "O 3.28 7.71 5.39 held", "O 4.70 5.73 5.39 held", "O 4.65 3.36 6.68 held", "O 2.82 5.90 7.27", "Ge 4.64 3.37 8.64", "Ge 4.00 6.74 8.47", "O 5.10 5.19 8.55", "O 2.87 8.27 8.60", "O 2.84 5.86 9.69", "O 4.58 3.41 10.52", "Ge 2.81 5.90 11.47", "Ge 5.74 4.19 11.81", "O 3.23 7.68 11.72", "O 4.64 5.78 11.89", "O 4.66 3.38 13.03", "O 5.01 8.00 13.67", "C 4.49 7.11 14.68", "C 5.65 6.55 15.51", "C 5.27 5.44 16.47", "F 6.33 4.56 16.61", "F 4.20 4.69 15.99", "C 4.89 5.96 17.90", "F 3.85 6.85 17.73", "F 5.98 6.65 18.37", "C 4.47 4.89 18.96", "F 3.33 4.28 18.51", "F 5.46 3.96 19.05", "C 4.19 5.47 20.39", "F 5.34 6.06 20.84", "F 3.21 6.41 20.29", "C 3.75 4.39 21.46", "F 2.62 3.77 21.00", "F 4.75 3.47 21.57", "C 3.44 4.99 22.88", "F 4.54 5.67 23.32", "F 2.40 5.86 22.77", "C 3.07 3.92 23.96", "F 4.10 3.04 24.11", "F 1.96 3.24 23.55", "C 2.76 4.50 25.38", "F 2.44 3.46 26.19", "F 3.83 5.13 25.90", "F 1.71 5.35 25.35", "H 3.79 7.68 15.30", "H 3.95 6.28 14.20", "H 6.14 7.35 16.08", "H 6.39 6.11 14.82", "O 0.28 4.23 13.69", "C 1.20 4.50 14.77", "C 0.88 5.82 15.45", "C -0.33 5.81 16.38", "F -1.31 4.95 15.90", "F -0.90 7.07 16.43", "C 0.02 5.39 17.84", "F 0.98 6.25 18.29", "F 0.56 4.13 17.77", "C -1.16 5.37 18.88", "F -1.71 6.61 18.93", "F -2.10 4.48 18.44", "C -0.73 4.95 20.33", "F -0.20 3.69 20.28", "F 0.22 5.82 20.77", "C -1.91 4.95 21.38", "F -2.42 6.21 21.45", "F -2.88 4.09 20.95", "C -1.48 4.51 22.83", "F -0.95 3.25 22.77", "F -0.52 5.37 23.29", "C -2.65 4.49 23.87", "F -3.55 3.54 23.50", "F -3.27 5.71 23.89", "C -2.21 4.17 25.34", "F -3.33 4.08 26.10", "F -1.54 3.00 25.41", "F -1.44 5.16 25.84", "H 1.18 3.64 15.46", "H 2.20 4.52 14.33", "H 0.70 6.60 14.70", "H 1.76 6.14 16.04", "H 3.05 -1.31 13.93", "H 7.58 4.27 13.48"]}, "run_times": ["rev-vdW-DF2 relaxation of a molecule in VASP, with the learned potential PET-MAD-S choosing the steps, 2 runs (33 atoms): 599 to 876 s each on 32 vCPUs (AMD EPYC).", "single points of a molecule in VASP, in rev-vdW-DF2, optB88-vdW, BEEF-vdW (33 atoms): 692 s on 32 vCPUs (AMD EPYC).", "single points of a molecule in VASP, in r²SCAN+rVV10 (33 atoms): 335 s on 32 vCPUs (AMD EPYC).", "search over packings with the learned potential PET-MAD-S and D3, 12 runs (90 to 186 atoms): 552 to 1,916 s each on 32 vCPUs (AMD EPYC, Intel Xeon).", "rev-vdW-DF2 relaxation in VASP, with the learned potential PET-MAD-S choosing the steps, 15 runs (72 to 186 atoms): 553 to 8,198 s each on 32 vCPUs (AMD EPYC, Intel Xeon).", "single points in VASP, in rev-vdW-DF2, optB88-vdW, BEEF-vdW, 5 runs (72 to 186 atoms): 413 to 2,882 s each on 32 vCPUs (AMD EPYC, Intel Xeon).", "single points in VASP, in r²SCAN+rVV10, 6 runs (48 to 186 atoms): 664 to 4,573 s each on 32 vCPUs (AMD EPYC, Intel Xeon).", "single points in VASP, in rev-vdW-DF2, with spin, 3 runs (81 to 186 atoms): 532 to 3,605 s each on 32 vCPUs (AMD EPYC).", "search over packings with the learned potential PET-MAD-S and D3, 6 runs (57 to 81 atoms): 193 to 572 s each on 16 vCPUs (AMD EPYC, Intel Xeon).", "rev-vdW-DF2 relaxation in VASP, with the learned potential PET-MAD-S choosing the steps, 3 runs (48 atoms): 710 to 1,303 s each on 16 vCPUs (AMD EPYC).", "single points in VASP, in rev-vdW-DF2, optB88-vdW, BEEF-vdW (48 atoms): 1,333 s on 16 vCPUs (AMD EPYC)."]}